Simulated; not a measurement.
{"series": "Adsorption of HF on bare oxides, beyond DFT", "what_changes": "the oxide", "about": "These values are gathered from the members' own records, and the series may have further members that aren't given here. A pair of members is compared in the methods that have both. The methods disagree on it if two put it in opposite orders, each by more than any stated margin, and it's otherwise too close to tell if one is within that margin. Signs are counted likewise. A percentage is null where the mean size is within the margin. Agreement between methods doesn't show that they're right.", "quantities": [{"quantity": "adsorption energy, in eV", "methods_and_checks": ["Plane-wave PAW DFT, with one adsorbate in a periodic slab's cell. A learned potential proposed the poses, r²SCAN+rVV10 relaxed the best, and the other functionals took its lowest structure, which they relaxed again on metals and left as it was elsewhere, so another form may be lower in them. Each value is for the lowest structure found in which the adsorbate stays whole, counted from the clean slab and the free adsorbate, and is negative for binding. A member that reacted in every start, or in effect in its lowest structure, is missing. Reactions weren't searched for and no barrier was calculated, so a member with no remark on a lower product may be only metastable too. Members can also differ in their cell, as each one's coverage shows, and unlike surfaces in their slab's thickness and in how fully they're ended. The methods beyond DFT are single points on r²SCAN+rVV10's structures. The RPA takes the whole slab and PBEsol's orbitals, and rSE adds renormalised single excitations. A CCSD(T)-corrected value is RPA+rSE's on the slab, or failing that r²SCAN+rVV10's, plus CCSD(T)'s difference from it on a capped cluster."], "members": [{"member": "bare α-quartz SiO₂(0001), closed by siloxane bridges", "note": "0.7 per nm²; hydrogen-bonded; in r²SCAN+rVV10 its class is unchecked against measurements; in CCSD(T) its class is unchecked against measurements", "CCSD(T)-corrected": -0.2, "RPA+rSE": -0.22, "RPA": -0.16, "r²SCAN+rVV10": -0.26, "rev-vdW-DF2": -0.22, "RPBE-D3": -0.22, "HSE06-D3": -0.22, "ωB97M-V": -0.23}, {"member": "bare anatase TiO₂(101)", "note": "0.9 per nm²; F bonded to the surface's Ti at 2.38 Å, hydrogen-bonded; in r²SCAN+rVV10 its class is unchecked against measurements; in RPA+rSE its class is unchecked against measurements", "RPA+rSE": -0.79, "RPA": -0.48, "r²SCAN+rVV10": -0.7, "rev-vdW-DF2": -0.57, "RPBE-D3": -0.5, "HSE06-D3": -0.56, "ωB97M-V": -0.63}, {"member": "bare Cu₂O(111)", "note": "0.8 per nm²; F bonded to the surface's Cu at 2.01 Å, hydrogen-bonded; counted from a metastable form of the clean slab; in r²SCAN+rVV10 its class is unchecked against measurements; its own record has a doubt; in RPA+rSE its class is unchecked against measurements; a value beyond DFT has a doubt. ", "RPA+rSE": -1.04, "RPA": -0.47, "r²SCAN+rVV10": -0.65, "rev-vdW-DF2": -0.56, "RPBE-D3": -0.42, "HSE06-D3": -0.59, "ωB97M-V": -0.66}, {"member": "bare monoclinic ZrO₂(-111)", "note": "0.8 per nm²; F bonded to the surface's Zr at 2.45 Å, hydrogen-bonded; the search also met a lower product of a reaction, at -2.10 eV in r²SCAN+rVV10; in r²SCAN+rVV10 its class is unchecked against measurements; in RPA+rSE its class is unchecked against measurements; a value beyond DFT has a doubt", "RPA+rSE": -0.36, "RPA": -0.2, "r²SCAN+rVV10": -0.43, "rev-vdW-DF2": -0.31, "RPBE-D3": -0.19, "HSE06-D3": -0.33, "ωB97M-V": -0.33}, {"member": "bare bixbyite In₂O₃(111)", "note": "0.6 per nm²; no bond to the surface; the search also met a lower product of a reaction, at -2.17 eV in r²SCAN+rVV10; in r²SCAN+rVV10 its class is unchecked against measurements; in RPA+rSE its class is unchecked against measurements", "RPA+rSE": -0.26, "RPA": -0.2, "r²SCAN+rVV10": -0.31, "rev-vdW-DF2": -0.22, "RPBE-D3": -0.18, "HSE06-D3": -0.23, "ωB97M-V": -0.28}, {"member": "bare monoclinic HfO₂(-111)", "note": "0.8 per nm²; F bonded to the surface's Hf at 2.44 Å, hydrogen-bonded; the search also met a lower product of a reaction, at -2.23 eV in r²SCAN+rVV10; in r²SCAN+rVV10 its class is unchecked against measurements; in RPA+rSE its class is unchecked against measurements; a value beyond DFT has a doubt", "RPA+rSE": -0.33, "RPA": -0.17, "r²SCAN+rVV10": -0.4, "rev-vdW-DF2": -0.26, "RPBE-D3": -0.13, "HSE06-D3": -0.28, "ωB97M-V": -0.29}], "agreement": {"margin": 0.05, "all methods": {"on_each_member's_sign": {"agree": 6, "disagree": 0}, "on_each_pair's_order": {"agree": 8, "disagree": 2, "too_close_to_tell": 5}}, "RPA against RPA+rSE": {"on_each_member's_sign": {"agree": 6, "disagree": 0}, "on_each_pair's_order": {"agree": 8, "disagree": 0, "too_close_to_tell": 7}, "mean_difference": 0.22, "mean_absolute_difference_as_percent_of_the_mean_size": 44.0, "mean_absolute_difference_in_changes_between_members_as_percent_of_their_mean_size": 57.7}, "r²SCAN+rVV10 against RPA+rSE": {"on_each_member's_sign": {"agree": 6, "disagree": 0}, "on_each_pair's_order": {"agree": 12, "disagree": 0, "too_close_to_tell": 3}, "mean_difference": 0.0417, "mean_absolute_difference_as_percent_of_the_mean_size": 23.7, "mean_absolute_difference_in_changes_between_members_as_percent_of_their_mean_size": 48.8}, "rev-vdW-DF2 against RPA+rSE": {"on_each_member's_sign": {"agree": 6, "disagree": 0}, "on_each_pair's_order": {"agree": 10, "disagree": 0, "too_close_to_tell": 5}, "mean_difference": 0.143, "mean_absolute_difference_as_percent_of_the_mean_size": 28.7, "mean_absolute_difference_in_changes_between_members_as_percent_of_their_mean_size": 51.7}, "RPBE-D3 against RPA+rSE": {"on_each_member's_sign": {"agree": 6, "disagree": 0}, "on_each_pair's_order": {"agree": 8, "disagree": 2, "too_close_to_tell": 5}, "mean_difference": 0.227, "mean_absolute_difference_as_percent_of_the_mean_size": 45.3, "mean_absolute_difference_in_changes_between_members_as_percent_of_their_mean_size": 65.7}, "HSE06-D3 against RPA+rSE": {"on_each_member's_sign": {"agree": 6, "disagree": 0}, "on_each_pair's_order": {"agree": 11, "disagree": 0, "too_close_to_tell": 4}, "mean_difference": 0.132, "mean_absolute_difference_as_percent_of_the_mean_size": 26.3, "mean_absolute_difference_in_changes_between_members_as_percent_of_their_mean_size": 50.2}, "ωB97M-V against RPA+rSE": {"on_each_member's_sign": {"agree": 6, "disagree": 0}, "on_each_pair's_order": {"agree": 10, "disagree": 0, "too_close_to_tell": 5}, "mean_difference": 0.0967, "mean_absolute_difference_as_percent_of_the_mean_size": 21.3, "mean_absolute_difference_in_changes_between_members_as_percent_of_their_mean_size": 44.1}}}]}